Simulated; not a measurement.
{"formula": "RbCu2AuS2", "space_group": "C2/m", "property": "orbital make-up of the electronic states", "method": {"name": "r²SCAN+rVV10, with Löwdin's projections of the states", "program": "our DFT code", "known_error": "In our tests on 61 crystals, our DFT code and VASP agreed within 0.05 eV on a centre and 1 point on a share nine times in ten, but another choice of orbitals often changes a share by 10 to 60% of itself, and typically moves a centre by 0.1 eV, or by 0.3 for an early metal's d and 0.7 for a metal's p."}, "notes": ["Our DFT code projects the states on free atoms' orbitals, made orthogonal by Löwdin's method, and our own script averages over energy, so counts and shares are approximate.", "A shell's centre is the mean energy of the middle 80% of its filled states, over all its element's atoms, and its marks are the means around their 10% and 90% points. Its count includes its share of the bonds, so a formally empty shell has one too.", "Energies are from the valence-band top, and states are counted down to −12 eV, or −17 for Rb 4p and S 3p. A shell may have gaps between its marks, so its centre is a mean and needn't be a level. Weight in a distant band can pull a mark far out, and the centre too.", "The shares of the highest filled and the lowest empty state are means over any states that are degenerate with them. Those within 0.3 eV can differ, since a flatter band nearby can outweigh that state.", "These states are calculated without spin–orbit coupling, which would split Au 5d and Rb 4p.", "The remaining notes are on the crystal's structure and ground state.", "r²SCAN+rVV10 puts Cu's and Ag's filled d levels too high, so such a compound's gap is typically 0.6 to 1.1 eV too narrow, and can close."], "caution": "Some of these results are doubtful; see the notes after them.", "structure": {"cell": {"a": 9.725, "b": 5.238, "c": 5.763, "beta": 90.92}, "sites": [["Rb", "2a", 0, 0, 0], ["Cu", "4f", 0.25, 0.25, 0.5], ["Au", "2d", 0, 0.5, 0.5], ["S", "4i", 0.3228, 0, 0.7738]], "relaxed_in": "r²SCAN+rVV10", "starting_structure": "a guess, made by putting other elements into another crystal's structure, and relaxing or resizing it with learned potentials"}, "values": {"filled_shells": {"Rb 4p": {"electrons_per_atom": 6.0, "centre_eV": -11.15, "lower_mark_eV": -11.2, "upper_mark_eV": -11.1}, "Cu 3d": {"electrons_per_atom": 9.7, "centre_eV": -2.33, "lower_mark_eV": -4.1, "upper_mark_eV": -1.3}, "Au 5d": {"electrons_per_atom": 9.6, "centre_eV": -4.14, "lower_mark_eV": -5.9, "upper_mark_eV": -2.3}, "S 3p": {"electrons_per_atom": 4.9, "centre_eV": -3.66, "lower_mark_eV": -6.0, "upper_mark_eV": -1.2}}, "shares_within_0.3_eV_of_the_valence_band_top_percent": {"Cu 3d": 44, "S 3p": 36, "Au 5d": 10, "the rest": 10}, "shares_within_0.3_eV_of_the_conduction_band_bottom_percent": {"S 3p": 6, "Cu 3d": 2, "the rest": 92}, "shares_of_the_highest_filled_state_percent": {"Cu 3d": 46, "S 3p": 39, "Au 5d": 8, "the rest": 7}, "shares_of_the_lowest_empty_state_percent": {"S 3p": 4, "the rest": 96}}, "ground_state": {"method": "r²SCAN+rVV10", "program": "our DFT code", "energy_above_hull_meV_per_atom": 39, "magnetic_order": "none"}, "notes_on_the_results": {"notes": ["The highest energy at which Rb 4p holds most of the states is −11.03 eV, and the next band begins 4.45 eV above that.", "The rest of the states lies in shells that aren't named, such as most elements' outer s, or in no orbital, as between the atoms. At the conduction-band bottom it is so large that the named shells are a poor description. Most metals' empty p shells aren't projected on, so their neighbours' counts and shares take in part of that weight."]}, "run_times": {"this_property": ["Our DFT code, r²SCAN+rVV10 single point with density of states (6 atoms, 180 k-points, 1,440-point k-mesh for the density of states): 14 s on 16 vCPUs (AMD EPYC)."]}}